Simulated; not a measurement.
{"step": "Ta(CH3O)2* → Ta(CH3O)* + CH3O*", "face": "Al₃Ta(110)", "method": "r²SCAN+rVV10 single points in two plane-wave PAW programs, our DFT code and VASP 6.6.1 (at 600 eV, mostly on its GW or hard potentials, with real-space projectors and from a rough start in RPBE), on a saddle and the minima on its two sides, as rev-vdW-DF2 made them from a learned potential's path. They share the slab of 84 atoms, the k-mesh and the smearing. Both values are without spin, so that they can be compared. rev-vdW-DF2 found no moment at the saddle, though r²SCAN may have a lower, magnetic state. The minima needn't be the lowest states of the reactants and products, and a star marks what is adsorbed. This tests the programs, and says nothing of the functional's own error.", "bonded": {"before": "Ta to 5 Al and 1 Ta; O to 2 Al", "top": "Ta to 4 Al and 1 Ta; O to 2 Al", "after": "Ta to 5 Al and 1 Ta; O to 2 Al"}, "top_above_the_minimum_before_it_eV": {"our DFT code": 0.076, "VASP": 0.075, "difference": "0.001 eV, of values near zero"}, "top_above_the_minimum_after_it_eV": {"our DFT code": 0.111, "VASP": 0.112, "difference": "0.001 eV, 0.9% of their mean size"}, "run_times": ["r²SCAN+rVV10 single point on a slab in our DFT code, with a search for lower electronic states, 3 runs (95 atoms): 182 to 260 s each on 16 vCPUs (AMD EPYC, Intel Xeon)."]}